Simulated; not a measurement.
{"series": "Mo clusters on bare β-Mo₂N(001)", "what_changes": "the number of atoms", "about": "These values are gathered from the members' own records, and the series may have further members that aren't given here. A pair of members is compared in the methods that have both. The methods disagree on it if two put it in opposite orders, each by more than any stated margin, and it's otherwise too close to tell if one is within that margin. Signs are counted likewise. A percentage is null where the mean size is within the margin. Agreement between methods doesn't show that they're right.", "quantities": [{"quantity": "binding of the last atom, against a lone adatom, in eV", "methods_and_checks": ["Slab DFT in our DFT code, on the lowest flat and heaped clusters that a search with learned potentials and DFT found. Each semilocal method relaxed those, and any hybrid's or VASP's values are single points. A positive binding is a gain. One that breaks or much stretches a bond of the slab counts as reacted, and is used only where no other was found, or where most clusters react. A cluster is heaped if an atom sits on top of others, or stands over 1.2 Å above one and clearly further from the slab, so an upright one counts. Any other is called flat, and can be tilted, puckered or even three-dimensional. Either may be a saddle. This method missed our own marks against measurements. In r²SCAN+rVV10, dimers' binding on metals had a median error of 47% (0.09 eV; always guessing the measured median gives 34%), too strong in 6 of 14, with the right sign in 10 of 11 changes over 0.1 eV. Lone atoms' binding, nearly all on metals, had a median error of 26% (0.53 eV; always guessing the measured median gives 15%), too strong in 21 of 26, with the right sign in 48 of 62 changes over 0.1 eV. Whether the flat cluster of six is the lower gave the observed wetting in 50 of 59 pairs, and wrongly said 'wets' in 9 and 'does not wet' in 0, while guessing that metals alone are wetted gets 50. No nitride, silica or passivated face was among these. The search can miss a form's lowest cluster, and the slab, its mesh or a sheet's cell can be too small. A search of twice the effort from another seed, on 25 random pairs whose surface mostly stays intact, ended over 0.1 eV lower for 8 of 129 structures and as much higher for 1 (by at most 1.2 eV, or 11% of that one's binding against free atoms). It found 6 forms that the first hadn't, and missed 3. With a denser mesh (and a metal one layer thicker) or a wider sheet, the binding per atom of 12 clusters of four against free atoms moved by at most 0.09 eV (2%). Heaped less flat moved by at most 0.11 eV (10% of its mean size), but for one case whose new search missed the lowest heap, by 2.0 eV."], "members": [{"member": "2 atoms", "note": "A reacted structure lies 0.8 eV lower in PBEsol. Its own record lists doubts.", "PBEsol": 0.59, "r²SCAN+rVV10": 0.79, "RPBE": 0.9}, {"member": "3 atoms", "note": "Its own record lists doubts.", "PBEsol": 1.11, "r²SCAN+rVV10": 1.12, "RPBE": 1.14}, {"member": "4 atoms", "note": "Its own record lists doubts.", "PBEsol": 1.62, "r²SCAN+rVV10": 1.74, "RPBE": 1.72}, {"member": "5 atoms", "note": "Its own record lists doubts.", "PBEsol": 0.82, "r²SCAN+rVV10": 1.03, "RPBE": 1.1}, {"member": "6 atoms", "note": "Its own record lists doubts.", "PBEsol": 1.38, "r²SCAN+rVV10": 1.31, "RPBE": 1.35}], "agreement": {"margin": 0.05, "all methods": {"on_each_member's_sign": {"agree": 5, "disagree": 0}, "on_each_pair's_order": {"agree": 9, "disagree": 0, "too_close_to_tell": 1}}, "r²SCAN+rVV10 against PBEsol": {"on_each_member's_sign": {"agree": 5, "disagree": 0}, "on_each_pair's_order": {"agree": 10, "disagree": 0}, "mean_difference": 0.094, "mean_absolute_difference_as_percent_of_the_mean_size": 11.1, "mean_absolute_difference_in_changes_between_members_as_percent_of_their_mean_size": 28.6}, "RPBE against PBEsol": {"on_each_member's_sign": {"agree": 5, "disagree": 0}, "on_each_pair's_order": {"agree": 9, "disagree": 0, "too_close_to_tell": 1}, "mean_difference": 0.138, "mean_absolute_difference_as_percent_of_the_mean_size": 13.6, "mean_absolute_difference_in_changes_between_members_as_percent_of_their_mean_size": 35.5}}}, {"quantity": "energy per atom over the bulk metal, in eV", "methods_and_checks": ["Slab DFT in our DFT code, on the lowest flat and heaped clusters that a search with learned potentials and DFT found. Each semilocal method relaxed those, and any hybrid's or VASP's values are single points. A positive binding is a gain. One that breaks or much stretches a bond of the slab counts as reacted, and is used only where no other was found, or where most clusters react. A cluster is heaped if an atom sits on top of others, or stands over 1.2 Å above one and clearly further from the slab, so an upright one counts. Any other is called flat, and can be tilted, puckered or even three-dimensional. Either may be a saddle. This method missed our own marks against measurements. In r²SCAN+rVV10, dimers' binding on metals had a median error of 47% (0.09 eV; always guessing the measured median gives 34%), too strong in 6 of 14, with the right sign in 10 of 11 changes over 0.1 eV. Lone atoms' binding, nearly all on metals, had a median error of 26% (0.53 eV; always guessing the measured median gives 15%), too strong in 21 of 26, with the right sign in 48 of 62 changes over 0.1 eV. Whether the flat cluster of six is the lower gave the observed wetting in 50 of 59 pairs, and wrongly said 'wets' in 9 and 'does not wet' in 0, while guessing that metals alone are wetted gets 50. No nitride, silica or passivated face was among these. The search can miss a form's lowest cluster, and the slab, its mesh or a sheet's cell can be too small. A search of twice the effort from another seed, on 25 random pairs whose surface mostly stays intact, ended over 0.1 eV lower for 8 of 129 structures and as much higher for 1 (by at most 1.2 eV, or 11% of that one's binding against free atoms). It found 6 forms that the first hadn't, and missed 3. With a denser mesh (and a metal one layer thicker) or a wider sheet, the binding per atom of 12 clusters of four against free atoms moved by at most 0.09 eV (2%). Heaped less flat moved by at most 0.11 eV (10% of its mean size), but for one case whose new search missed the lowest heap, by 2.0 eV."], "members": [{"member": "2 atoms", "note": "A reacted structure lies 0.8 eV lower in PBEsol. Its own record lists doubts.", "PBEsol": 1.96, "r²SCAN+rVV10": 1.99, "RPBE": 1.92}, {"member": "3 atoms", "note": "Its own record lists doubts.", "PBEsol": 1.69, "r²SCAN+rVV10": 1.74, "RPBE": 1.69}, {"member": "4 atoms", "note": "Its own record lists doubts.", "PBEsol": 1.42, "r²SCAN+rVV10": 1.47, "RPBE": 1.43}, {"member": "5 atoms", "note": "Its own record lists doubts.", "PBEsol": 1.42, "r²SCAN+rVV10": 1.45, "RPBE": 1.4}, {"member": "6 atoms", "note": "Its own record lists doubts.", "PBEsol": 1.33, "r²SCAN+rVV10": 1.38, "RPBE": 1.34}], "agreement": {"margin": 0.04, "all methods": {"on_each_member's_sign": {"agree": 5, "disagree": 0}, "on_each_pair's_order": {"agree": 9, "disagree": 0, "too_close_to_tell": 1}}, "r²SCAN+rVV10 against PBEsol": {"on_each_member's_sign": {"agree": 5, "disagree": 0}, "on_each_pair's_order": {"agree": 9, "disagree": 0, "too_close_to_tell": 1}, "mean_difference": 0.042, "mean_absolute_difference_as_percent_of_the_mean_size": 2.7, "mean_absolute_difference_in_changes_between_members_as_percent_of_their_mean_size": 3.9}, "RPBE against PBEsol": {"on_each_member's_sign": {"agree": 5, "disagree": 0}, "on_each_pair's_order": {"agree": 9, "disagree": 0, "too_close_to_tell": 1}, "mean_difference": -0.008, "mean_absolute_difference_as_percent_of_the_mean_size": 1.0, "mean_absolute_difference_in_changes_between_members_as_percent_of_their_mean_size": 8.5}}}, {"quantity": "heaped less flat, for the whole cluster (positive if flat is lower), in eV", "methods_and_checks": ["Slab DFT in our DFT code, on the lowest flat and heaped clusters that a search with learned potentials and DFT found. Each semilocal method relaxed those, and any hybrid's or VASP's values are single points. A positive binding is a gain. One that breaks or much stretches a bond of the slab counts as reacted, and is used only where no other was found, or where most clusters react. A cluster is heaped if an atom sits on top of others, or stands over 1.2 Å above one and clearly further from the slab, so an upright one counts. Any other is called flat, and can be tilted, puckered or even three-dimensional. Either may be a saddle. This method missed our own marks against measurements. In r²SCAN+rVV10, dimers' binding on metals had a median error of 47% (0.09 eV; always guessing the measured median gives 34%), too strong in 6 of 14, with the right sign in 10 of 11 changes over 0.1 eV. Lone atoms' binding, nearly all on metals, had a median error of 26% (0.53 eV; always guessing the measured median gives 15%), too strong in 21 of 26, with the right sign in 48 of 62 changes over 0.1 eV. Whether the flat cluster of six is the lower gave the observed wetting in 50 of 59 pairs, and wrongly said 'wets' in 9 and 'does not wet' in 0, while guessing that metals alone are wetted gets 50. No nitride, silica or passivated face was among these. The search can miss a form's lowest cluster, and the slab, its mesh or a sheet's cell can be too small. A search of twice the effort from another seed, on 25 random pairs whose surface mostly stays intact, ended over 0.1 eV lower for 8 of 129 structures and as much higher for 1 (by at most 1.2 eV, or 11% of that one's binding against free atoms). It found 6 forms that the first hadn't, and missed 3. With a denser mesh (and a metal one layer thicker) or a wider sheet, the binding per atom of 12 clusters of four against free atoms moved by at most 0.09 eV (2%). Heaped less flat moved by at most 0.11 eV (10% of its mean size), but for one case whose new search missed the lowest heap, by 2.0 eV."], "members": [{"member": "4 atoms", "note": "Its own record lists doubts.", "PBEsol": 1.9, "r²SCAN+rVV10": 1.8, "RPBE": 1.44}, {"member": "5 atoms", "note": "Its own record lists doubts.", "PBEsol": 0.06, "r²SCAN+rVV10": 0.06, "RPBE": -0.17}, {"member": "6 atoms", "note": "Its own record lists doubts.", "PBEsol": 0.36, "r²SCAN+rVV10": 0.23, "RPBE": 0.25}], "agreement": {"margin": 0.05, "all methods": {"on_each_member's_sign": {"agree": 2, "disagree": 1}, "on_each_pair's_order": {"agree": 3, "disagree": 0}}, "r²SCAN+rVV10 against PBEsol": {"on_each_member's_sign": {"agree": 3, "disagree": 0}, "on_each_pair's_order": {"agree": 3, "disagree": 0}, "mean_difference": -0.0767, "mean_absolute_difference_as_percent_of_the_mean_size": 9.9, "mean_absolute_difference_in_changes_between_members_as_percent_of_their_mean_size": 7.1}, "RPBE against PBEsol": {"on_each_member's_sign": {"agree": 2, "disagree": 1}, "on_each_pair's_order": {"agree": 3, "disagree": 0}, "mean_difference": -0.267, "mean_absolute_difference_as_percent_of_the_mean_size": 34.5, "mean_absolute_difference_in_changes_between_members_as_percent_of_their_mean_size": 19.0}}}]}